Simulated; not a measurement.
{"series": "180° walls in monolayers of SnS's type, with Pb and X above, Pb and Te below", "what_changes": "the element X", "about": "These values are gathered from the members' own records, and the series may have further members that aren't given here. A pair of members is compared in the methods that have both. The methods disagree on it if two put it in opposite orders, each by more than any stated margin, and it's otherwise too close to tell if one is within that margin. Signs are counted likewise. A percentage is null where the mean size is within the margin. Agreement between methods doesn't show that they're right.", "quantities": [{"quantity": "the lower wall's energy in the wider stripes, in meV/Å", "methods_and_checks": ["Plane-wave PAW DFT in VASP, for free-standing layers with static nuclei, each in its method's own structure. Each layer's type of structure is assumed, and it may never have been made in that form. These walls weren't checked against measurements."], "members": [{"member": "Pb₂STe (Pb and S above, Pb and Te below)", "r²SCAN+rVV10": 19.8, "PBEsol": 15.22, "LDA": 13.68}, {"member": "Pb₂SeTe (Pb and Se above, Pb and Te below)", "note": "Its own record lists a doubt.", "r²SCAN+rVV10": 7.22}]}]}